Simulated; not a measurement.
{"formula": "BaGaAsO", "space_group": "P6_3mc", "property": "lattice thermal conductivity", "of": {"temperature_K": 600}, "method": {"name": "the phonons' Boltzmann equation with three-phonon, four-phonon and isotope scattering, and wave-like tunnelling between branches, on forces from r²SCAN", "program": "The DFT code, phono3py 4.13 and FourPhonon 1.3, with our own scripts for the force constants", "known_error": "In our test of r²SCAN near 300 K on 44 crystals that are bonded in three dimensions, it lay typically 13% above single crystals' measured values and 50% above polycrystals', and one in ten was off by a factor of 2."}, "notes": ["The crystal is taken as perfectly ordered, and any mixing of its elements on one kind of site, as in a solid solution, would usually lower the conductivity, and greatly if their masses differ widely.", "The conductivity is a mean over directions, for the perfect lattice as it is at 0 K, whether or not that survives to this temperature.", "The force constants were fitted to the forces in 108 randomly displaced supercells, with Born charges found by perturbation theory with r²SCAN.", "The strongest bonds set the cubic forces' share, which says little of a loosely held atom.", "The carriers' medians are weighted by the heat that each mode carries, and that of the free path needn't be the product of the other two. These medians follow whichever modes still carry the heat, so more scattering can raise them.", "Branches are counted from the lowest at each wavevector.", "The phonons' mesh has 1,445 wavevectors, and a listed mode's share of the heat is that of all its equivalent wavevectors together. The modes nearest Γ also stand for the longer waves that the mesh misses, so their shares, and those of the lowest frequencies, depend on the mesh.", "Tunnelling between branches is in the conductivity, and is left out of the shares of the heat and of the medians.", "Wavevectors q are in the reciprocal axes of the conventional cell.", "The remaining notes are on the crystal's structure and ground state.", "The gap in r²SCAN is typically 20 to 30% too narrow, by our tests."], "caution": "Some of these results are doubtful; see the notes after them.", "values": {"conductivity_W_per_m_K": 3.0, "conductivity_by_axis_W_per_m_K": {"a": 3.5, "b": 3.5, "c": 1.8}, "isotopically_pure_conductivity_W_per_m_K": 3.0, "conductivity_in_100_nm_grains_W_per_m_K": 2.3, "conductivity_by_axis_within_one_100_nm_grain_W_per_m_K": {"a": 2.8, "b": 2.8, "c": 1.3}, "frequency_below_which_heat_is_carried_in_100_nm_grains_cm-1": {"50%": 69, "90%": 138}, "percent_of_heat_by_the_lowest_three_branches_in_100_nm_grains": 44, "lattice_thermal_diffusivity_mm2_per_s": 1.7, "isochoric_heat_capacity_MJ_per_m3_K": 1.75, "heat_carriers": {"median_free_path_nm": 12, "median_speed_km_per_s": 2.0, "median_lifetime_ps": 6.1, "percent_of_heat_capacity_that_carries_half_the_heat": 3.3}, "frequency_below_which_heat_is_carried_cm-1": {"50%": 55, "90%": 129}, "percent_of_heat_by_frequency_cm-1": {"0 to 25": 21, "25 to 50": 24, "50 to 75": 18, "75 to 100": 15, "100 to 125": 11, "125 to 150": 5, "150 to 175": 1, "175 to 200": 1, "200 to 225": 1, "over 225": 4}, "percent_of_heat_by_branch": {"1": 22, "2": 14, "3": 18, "4": 7, "5": 8, "6": 4, "7 to 24": 26}, "modes_that_carry_the_most_heat": [{"branch": 1, "at": "q = (1/17, 0, 0)", "equivalent_wavevectors": 6, "frequency_cm-1": 13, "speed_km_per_s": 2.3, "lifetime_ps": 170, "percent_of_heat": 5.0}, {"branch": 1, "at": "q = (1/17, 0, 1/5)", "equivalent_wavevectors": 12, "frequency_cm-1": 18, "speed_km_per_s": 2.3, "lifetime_ps": 73, "percent_of_heat": 4.0}, {"branch": 3, "at": "q = (1/17, 0, 0)", "equivalent_wavevectors": 6, "frequency_cm-1": 24, "speed_km_per_s": 4.4, "lifetime_ps": 31, "percent_of_heat": 3.5}, {"branch": 3, "at": "q = (1/17, 0, 1/5)", "equivalent_wavevectors": 12, "frequency_cm-1": 32, "speed_km_per_s": 4.2, "lifetime_ps": 13, "percent_of_heat": 2.3}, {"branch": 3, "at": "q = (0, 0, 1/5)", "equivalent_wavevectors": 2, "frequency_cm-1": 22, "speed_km_per_s": 4.0, "lifetime_ps": 54, "percent_of_heat": 1.9}, {"branch": 2, "at": "q = (1/17, 0, 1/5)", "equivalent_wavevectors": 12, "frequency_cm-1": 18, "speed_km_per_s": 2.3, "lifetime_ps": 31, "percent_of_heat": 1.7}, {"branch": 3, "at": "q = (1/17, 1/17, 0)", "equivalent_wavevectors": 6, "frequency_cm-1": 41, "speed_km_per_s": 4.0, "lifetime_ps": 23, "percent_of_heat": 1.6}, {"branch": 2, "at": "q = (1/17, 0, 0)", "equivalent_wavevectors": 6, "frequency_cm-1": 13, "speed_km_per_s": 2.5, "lifetime_ps": 42, "percent_of_heat": 1.5}], "heat_capacity_weighted_anharmonic_linewidth_percent_of_frequency": 2.8, "cubic_forces_at_classical_thermal_displacements_percent_of_harmonic": 29, "four_phonon_percent_of_heat_carrying_phonons_scattering": 14, "tunnelling_percent_of_conductivity": 3}, "structure": {"cell": {"a": 4.153, "c": 12.34}, "sites": [["Ba", "2b", "1/3", "2/3", 0], ["Ga", "2a", 0, 0, 0.222], ["As", "2b", "1/3", "2/3", 0.2901], ["O", "2a", 0, 0, 0.0718]], "relaxed_in": "r²SCAN", "starting_structure": "a guess, made by putting other elements into another crystal's structure, and relaxing or resizing it with learned potentials"}, "ground_state": {"method": "r²SCAN", "program": "dft", "energy_above_hull_meV_per_atom": 0, "magnetic_order": "none"}, "notes_on_the_results": {"notes": ["The conductivity would be 20% higher without four-phonon scattering, and 4% lower in the relaxation-time approximation.", "Our own correction for the longest sound waves, which phono3py's mesh samples poorly, gives 8% of the conductivity.", "The grains' walls are taken to scatter every phonon. The conductivity in grains includes 0.10 W/(m K) of tunnelling, which was calculated again with the walls' scattering added to the modes' widths. The values by axis within one grain include tunnelling.", "Tunnelling isn't calculated again for the mean values without four-phonon scattering and with one isotope of each element, but is held at 0.10 W/(m K).", "By the fitted force constants, the lowest optical mode at Γ is 48 cm⁻¹, moving the atoms mostly perpendicular to c, with 53% of its kinetic energy on Ba, 23% on Ga and 19% on As; and the lowest mode of the waves that double the cell, at A, is 31 cm⁻¹, moving the atoms mostly perpendicular to c, with 48% of its kinetic energy on Ba, 24% on As and 24% on Ga. Under 40 cm⁻¹ the fit can be off by tens of cm⁻¹, and can hide a weak instability. A mode can be low because its atoms are heavy, so these shares needn't show which atom is held most loosely.", "A separate calculation of its harmonic spectrum, by frozen waves, found no imaginary mode at its own wavevectors."]}, "run_times": {"this_property": ["Drawing of randomly displaced supercells: 1 s on 4 vCPUs (AMD EPYC).", "r²SCAN single point, 86 runs: from 8 s (32 atoms, 12 k-points) to 21 s (40 atoms, 24 k-points) on 16 vCPUs (AMD EPYC), summing to 15 min.", "r²SCAN single point, 26 runs: from 17 s (24 atoms, 16 k-points) to 36 s (24 atoms, 18 k-points) on 4 vCPUs (AMD EPYC), summing to 9.4 min.", "r²SCAN DFPT permittivity and Born charges with their ground state (8 atoms, 192 k-points, 980-point k-mesh for the density and further k-points of its own for the field's response): 69 s on 16 vCPUs (AMD EPYC).", "phono3py and FourPhonon, phonon Boltzmann transport with three-phonon scattering and randomly sampled four-phonon processes, after a fit of force constants to given forces (8 atoms, 1,445 three-phonon q-points): 4.4 min on 16 vCPUs (AMD EPYC).", "Together these used 6.2 vCPU-hours."]}}